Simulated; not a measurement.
{"material": "Fd-3m ZnGa₂O₄(100) on Fm-3m AgCl(100)", "family": "junctions of semiconductors and insulators", "design": {"substrate": "AgCl", "film": "ZnGa2O4", "fit": 1}, "method": "One abrupt interface between two stoichiometric slabs in vacuum, at 0 K, with the film strained to the substrate. Indices are on the axes of each space group's standard setting. Each crystal was relaxed beforehand in r²SCAN+rVV10 in VASP. The learned potential PET-MAD ranked its faces and endings, and with D3 chose the arrangement, and but for magnetic metals and some other magnets set the film's thinning and inner displacements and each slab's far face, which DFT holds as they are. r²SCAN+rVV10 in our DFT code (PAW, 480 eV, dipole correction) relaxed up to 6 Å on each side of the interface, and the same atoms of each slab alone, for up to three pairs of endings. The values are those of the pair with the highest work of separation less the cost of its two cuts, which is the potential's less what the bare slabs gain in DFT. A further search with PET-MAD and D3 then tried ZnGa₂O₄(100) ending in a chessboard of its tetrahedral cations, which needs a doubled cell. Its best pair of endings was relaxed in the same way, with its next if that was within 0.5 J/m², unless the potential put them over 1.5 J/m² behind the first search's best. They're ranked against single points of the first search's leading pair on that build, whose relaxed bare substrate they use where they share it. In that ranking the cuts' costs are from the bare slabs' DFT energies, with the potential's allowance for one face of a slab having relaxed more than the other. Any lead of under 0.4 J/m² then counts as a tie. Band edges are those of the unstrained bulk crystals in HSE06, plus any spin–orbit shift, lined up by the atoms' potentials in each slab's middle, and followed to the interface along any field there. The spin–orbit shifts of AgCl and ZnGa₂O₄ are from r²SCAN in VASP. For ZnGa₂O₄, VASP's first run ended with a residual of over 0.02 in its density, so the shifts are a second's, which left the kinetic energy's density unmixed.", "check_against_measurements": {"summary": "The valence offsets were compared with published measurements on 103 pairs, whatever face was measured, and the conduction offsets on 40, many of them derived from measured gaps. They were 0.91 and 0.93 eV off (root mean square). Half of the valence offsets were within 0.38 eV, but 19 missed by over 1 eV, and the worst by 3.9 eV. Sorted afterwards, those with a face that is said to be made neutral by a partly filled plane, or with a warning of a field, did no better than predicting no change, and those with a gap of over 6 eV were about 1.2 eV off. The work and the dipole are unchecked. About a fifth of the library was added after this comparison: most of its magnets, ordered alloys and semimetals, every crystal of over 24 atoms, and those with Pr, Nd or a noble gas.", "properties": {"valence offset": {"bar": "missed, with a mean error in a change of 0.92 eV, against a bar of 0.35 and 1.76 for predicting no change", "least_change_taken_as_resolved": "0.95 eV"}, "conduction offset": {"bar": "missed, with a mean error in a change of 0.70 eV, against a bar of 0.35 and 1.42 for predicting no change", "least_change_taken_as_resolved": "0.95 eV"}}}, "known_limit": "Our DFT code often warns that a k-mesh, which is shifted off Γ, lacks the crystal's symmetry. For 107 bulk crystals with that warning, the HSE06 gaps were within 0.1 eV of VASP's. Its effect on the slabs is untested.", "warnings": ["Nothing tests how far the two crystals would react in time, or whether this interface could be grown. Other faces, endings or oxygen contents can give very different values."], "caution": "Some of these results are doubtful; see the notes after them.", "substrate": {"formula": "AgCl", "space_group": "Fm-3m", "lattice_lengths_A": [5.502, 5.502, 5.502], "face": "(100)", "cells_in_the_ending": 1, "outer_planes_before_relaxing": "AgCl, AgCl at 2.8 Å", "on_the_relaxed_bare_face": "each element's outermost atom lies at a depth of 0.0 Å for Cl and 0.4 Å for Ag", "hse06_gap_eV": 2.36, "r2scan_rvv10_gap_without_spin_orbit_coupling_eV": 1.42, "spin_orbit_coupling_included": true, "bare_ionisation_energy_eV": 6.34, "bare_electron_affinity_eV": 3.98}, "film": {"formula": "ZnGa2O4", "space_group": "Fd-3m", "lattice_lengths_A": [8.322, 8.322, 8.322], "face": "(100)", "cells_in_the_ending": 2, "outer_planes_before_relaxing": "Zn, Ga₄O₈ at 1.0 Å, Zn₂ at 2.1 Å", "on_the_relaxed_bare_face": "each element's outermost atom lies at a depth of 0.0 Å for Zn, 0.2 Å for O and 0.4 Å for Ga", "note": "The lattice lengths are the unstrained crystal's, and the bare levels the strained film's.", "hse06_gap_eV": 4.41, "r2scan_rvv10_gap_without_spin_orbit_coupling_eV": 3.21, "spin_orbit_coupling_included": true, "bare_ionisation_energy_eV": 7.6, "bare_electron_affinity_eV": 3.19}, "fit": "2 cells of ZnGa₂O₄(100) on 5 of AgCl(100), with [010] along [01-3], in 75.7 Å² and 206 atoms; the film is strained by +4.5% and +4.5% in the plane and −5.3% along its normal", "values": {"valence_offset_eV": -1.65, "conduction_offset_eV": 0.41, "work_of_separation_J_per_m2": 0.82, "shortest_distance_across_A": 2.26, "interface_dipole_eV": -0.39, "alignment": "straddling (type I), with the lower conduction edge in AgCl and the higher valence edge in AgCl"}, "standard_errors": {}, "definitions": {"valence_offset_eV": "The film's valence edge less the substrate's.", "conduction_offset_eV": "The film's conduction edge less the substrate's.", "work_of_separation_J_per_m2": "The energy to part the interface into two relaxed slabs, with the film still strained.", "shortest_distance_across_A": "The shortest distance between an atom of the substrate and one of the film.", "interface_dipole_eV": "How far joining raises the film's levels against the substrate's, from where a common vacuum level puts them."}, "search": ["the learned potential PET-MAD, with D3's dispersion, relaxed 30 placings of 2 pairs of endings in its first search and 32 more in its further one, and has a work of separation of 0.79 J/m² for the reported placing", "AgCl ends, before relaxing and in one cell of its face, in AgCl, AgCl at 2.8 Å", "ZnGa₂O₄(100) is made neutral by a partly filled outer plane, and ends, before relaxing and in 2 cells of its face, in Zn, Ga₄O₈ at 1.0 Å, Zn₂ at 2.1 Å"], "other_endings": null, "bonding": "shortest distance across 2.26 Å (O–Ag, the film's atom first); contacts within 1.17 times their covalent radii and 0.7 Å of both atoms' shortest: O–Ag 2.6 per nm² at 2.26–2.34 Å, Zn–Cl 1.3 per nm² at 2.27 Å, Ga–Cl 1.3 per nm² at 2.52 Å, Ga–Ag 2.6 per nm² at 3.01–3.12 Å", "structure": {"cell_A": [[3.891, 7.781, 0.0], [-7.781, 3.891, 0.0], [0.0, 0.0, 51.84]], "symbols": "Ag Cl Ag Cl Ag Cl Ag Cl Ag Cl Ag Cl Ag Cl Ag Cl Ag Cl Ag Cl Ag Cl Ag Cl Ag Cl Ag Cl Ag Cl Ag Cl Ag Cl Ag Cl Ag Cl Ag Cl Ag Cl Ag Cl Ag Cl Ag Cl Ag Cl Ag Cl Ag Cl Ag Cl Ag Cl Ag Cl Ag Cl Ag Cl Ag Cl Ag Cl Ag Cl Ag Cl Ag Cl Ag Cl Ag Cl Ag Cl Zn O O O O Ga Ga Ga Ga O O O O Zn Zn O O O O Ga Ga Ga Ga O O O O Zn Zn O O O O Ga Ga Ga Ga O O O O Zn Zn O O O O Ga Ga Ga Ga O O O O Zn Zn O O O O Ga Ga Ga Ga O O O O Zn Zn O O O O Ga Ga Ga Ga O O O O Zn Zn O O O O Ga Ga Ga Ga O O O O Zn Zn O O O O Ga Ga Ga Ga O O O O Zn Zn O O O O Ga Ga Ga Ga O O O O Zn", "substrate_atoms": 80, "positions_from_the_learned_potential_A": [[-1.94, 5.86, 7.03], [-3.88, 3.92, 6.82], [-3.87, 3.91, 9.6], [-1.92, 5.86, 9.73], [-1.95, 5.84, 12.45], [-3.89, 3.89, 12.45], [-3.89, 3.89, 15.2], [-1.95, 5.84, 15.2], [-1.95, 5.84, 17.95], [-3.89, 3.89, 17.95], [-3.89, 3.89, 20.7], [-1.95, 5.84, 20.7], [-1.9, 5.87, 23.6], [-3.85, 3.95, 23.5], [-3.97, 3.59, 26.54], [-2.41, 5.9, 26.41], [-1.94, 9.75, 7.03], [-3.88, 7.81, 6.82], [-3.87, 7.8, 9.6], [-1.92, 9.75, 9.73], [-1.95, 9.73, 12.45], [-3.89, 7.78, 12.45], [-3.89, 7.78, 15.2], [-1.95, 9.73, 15.2], [-1.95, 9.73, 17.95], [-3.89, 7.78, 17.95], [-3.89, 7.78, 20.7], [-1.95, 9.73, 20.7], [-1.92, 9.76, 23.38], [-3.92, 7.74, 23.43], [-4.06, 7.93, 26.23], [-1.9, 9.58, 26.03], [-5.83, 5.86, 7.03], [0.01, 0.03, 6.82], [-7.76, 3.91, 9.6], [-5.81, 5.86, 9.73], [-5.84, 5.84, 12.45], [0.0, 0.0, 12.45], [0.0, 0.0, 15.2], [-5.84, 5.84, 15.2], [-5.84, 5.84, 17.95], [0.0, 0.0, 17.95], [0.0, 0.0, 20.7], [-5.84, 5.84, 20.7], [-5.88, 5.85, 23.39], [-0.01, 0.02, 23.49], [-3.95, 11.53, 26.34], [-5.92, 5.67, 26.13], [1.95, 5.86, 7.03], [0.01, 3.92, 6.82], [0.02, 3.91, 9.6], [1.97, 5.86, 9.73], [1.95, 5.84, 12.45], [0.0, 3.89, 12.45], [0.0, 3.89, 15.2], [1.95, 5.84, 15.2], [1.95, 5.84, 17.95], [0.0, 3.89, 17.95], [0.0, 3.89, 20.7], [1.95, 5.84, 20.7], [1.88, 5.83, 23.37], [-0.07, 3.88, 23.49], [-0.09, 4.39, 26.57], [1.91, 5.88, 26.03], [-1.94, 1.97, 7.03], [0.01, 7.81, 6.82], [0.02, 7.8, 9.6], [-1.92, 1.97, 9.73], [-1.95, 1.95, 12.45], [0.0, 7.78, 12.45], [0.0, 7.78, 15.2], [-1.95, 1.95, 15.2], [-1.95, 1.95, 17.95], [0.0, 7.78, 17.95], [0.0, 7.78, 20.7], [-1.95, 1.95, 20.7], [-2.02, 1.92, 23.59], [-0.01, 7.79, 23.42], [-0.27, 8.53, 27.75], [-1.61, 2.19, 26.36], [-5.04, 3.17, 45.02], [0.08, 1.61, 44.75], [-4.3, 6.63, 44.75], [-1.89, 7.54, 44.75], [1.5, 8.67, 44.75], [-3.61, 8.42, 44.57], [3.13, 7.65, 44.57], [-1.55, 2.63, 44.57], [-2.59, 5.75, 44.57], [-3.37, 3.74, 44.72], [-2.82, 10.41, 44.72], [2.61, 5.74, 44.67], [-1.03, 4.53, 44.67], [-6.02, 6.14, 43.88], [-0.17, 8.02, 43.88], [3.3, 7.39, 42.67], [-1.72, 2.88, 42.67], [-2.57, 5.44, 42.67], [-3.63, 8.73, 42.67], [-2.66, 10.47, 42.67], [2.22, 5.61, 42.78], [-0.64, 4.66, 42.78], [-3.54, 3.7, 42.67], [1.22, 3.85, 42.74], [-5.47, 4.46, 42.75], [-0.73, 9.71, 42.75], [0.36, 6.43, 42.74], [-1.15, 1.25, 41.69], [-3.1, 7.08, 41.69], [-3.78, 3.61, 40.77], [-0.48, 4.71, 40.82], [2.07, 5.56, 40.82], [-2.42, 10.55, 40.77], [0.31, 6.59, 40.79], [-0.66, 9.5, 40.79], [-5.53, 4.66, 40.79], [1.28, 3.69, 40.79], [0.5, 1.79, 40.74], [1.09, 8.48, 40.74], [-1.45, 7.63, 40.74], [-4.75, 6.53, 40.74], [-2.13, 4.16, 39.8], [-4.07, 10.0, 39.8], [-0.61, 9.34, 38.85], [-5.59, 4.82, 38.85], [1.34, 3.51, 38.85], [0.25, 6.77, 38.85], [1.28, 8.54, 38.81], [-1.64, 7.57, 38.81], [-4.56, 6.6, 38.81], [0.31, 1.73, 38.81], [-2.67, 5.8, 38.78], [-1.58, 2.53, 38.78], [3.17, 7.74, 38.78], [-3.53, 8.37, 38.78], [-5.04, 3.19, 37.83], [0.79, 5.14, 37.83], [0.13, 1.68, 36.88], [-4.38, 6.65, 36.88], [-1.81, 7.51, 36.88], [1.45, 8.6, 36.88], [-3.58, 8.54, 36.84], [3.22, 7.57, 36.84], [-1.64, 2.71, 36.84], [-2.61, 5.62, 36.84], [-3.41, 3.74, 36.81], [-2.79, 10.43, 36.81], [2.43, 5.68, 36.81], [-0.84, 4.59, 36.81], [-6.02, 6.11, 35.85], [-0.18, 8.06, 35.85], [3.28, 7.4, 34.91], [-1.7, 2.88, 34.91], [-2.55, 5.45, 34.91], [-3.64, 8.71, 34.91], [-2.61, 10.49, 34.87], [2.25, 5.62, 34.87], [-0.67, 4.65, 34.87], [-3.58, 3.68, 34.87], [1.22, 3.85, 34.84], [-5.47, 4.48, 34.84], [-0.72, 9.69, 34.84], [0.36, 6.42, 34.84], [-1.15, 1.25, 33.88], [-3.1, 7.08, 33.88], [-3.77, 3.62, 32.93], [-0.48, 4.71, 32.93], [2.06, 5.56, 32.94], [-2.42, 10.55, 32.93], [0.3, 6.6, 32.9], [-0.67, 9.51, 32.9], [-5.52, 4.64, 32.9], [1.28, 3.68, 32.91], [0.5, 1.8, 32.9], [1.09, 8.49, 32.87], [-1.46, 7.62, 32.86], [-4.74, 6.52, 32.88], [-2.13, 4.17, 31.95], [-4.07, 10.0, 32.0], [-0.61, 9.35, 30.94], [-5.58, 4.83, 30.94], [1.34, 3.49, 30.95], [0.24, 6.77, 30.94], [1.25, 8.55, 30.94], [-1.63, 7.56, 30.92], [-4.52, 6.58, 30.97], [0.28, 1.74, 30.99], [-2.66, 5.78, 30.9], [-1.58, 2.54, 30.94], [3.17, 7.77, 31.02], [-3.52, 8.34, 31.02], [-5.03, 3.19, 29.87], [0.79, 5.14, 29.9], [0.1, 1.66, 29.02], [-4.36, 6.67, 28.99], [-1.97, 7.53, 29.0], [1.59, 8.61, 29.01], [-3.58, 8.67, 29.13], [3.2, 7.45, 29.14], [-1.67, 2.76, 29.02], [-2.54, 5.58, 28.96], [-3.36, 3.77, 28.85], [-2.86, 10.47, 28.92], [2.5, 5.66, 29.03], [-0.85, 4.54, 28.87], [-6.01, 6.05, 28.38]], "relaxed_positions_A": [[-1.94, 5.86, 7.03], [-3.88, 3.92, 6.82], [-3.87, 3.91, 9.6], [-1.92, 5.86, 9.73], [-1.95, 5.84, 12.45], [-3.89, 3.89, 12.45], [-3.89, 3.89, 15.2], [-1.95, 5.84, 15.2], [-1.95, 5.84, 17.95], [-3.89, 3.89, 17.95], [-3.89, 3.89, 20.7], [-1.95, 5.84, 20.7], [-1.89, 5.86, 23.53], [-3.85, 3.93, 23.53], [-3.99, 3.56, 26.46], [-2.44, 5.87, 26.43], [-1.94, 9.75, 7.03], [-3.88, 7.81, 6.82], [-3.87, 7.8, 9.6], [-1.92, 9.75, 9.73], [-1.95, 9.73, 12.45], [-3.89, 7.78, 12.45], [-3.89, 7.78, 15.2], [-1.95, 9.73, 15.2], [-1.95, 9.73, 17.95], [-3.89, 7.78, 17.95], [-3.89, 7.78, 20.7], [-1.95, 9.73, 20.7], [-1.9, 9.74, 23.39], [-3.9, 7.73, 23.42], [-4.06, 7.87, 26.15], [-1.97, 9.58, 26.06], [-5.83, 5.86, 7.03], [0.01, 0.03, 6.82], [-7.76, 3.91, 9.6], [-5.81, 5.86, 9.73], [-5.84, 5.84, 12.45], [0.0, 0.0, 12.45], [0.0, 0.0, 15.2], [-5.84, 5.84, 15.2], [-5.84, 5.84, 17.95], [0.0, 0.0, 17.95], [0.0, 0.0, 20.7], [-5.84, 5.84, 20.7], [-5.85, 5.85, 23.37], [-0.0, 0.03, 23.45], [-4.02, 11.61, 26.19], [-5.93, 5.62, 26.13], [1.95, 5.86, 7.03], [0.01, 3.92, 6.82], [0.02, 3.91, 9.6], [1.97, 5.86, 9.73], [1.95, 5.84, 12.45], [0.0, 3.89, 12.45], [0.0, 3.89, 15.2], [1.95, 5.84, 15.2], [1.95, 5.84, 17.95], [0.0, 3.89, 17.95], [0.0, 3.89, 20.7], [1.95, 5.84, 20.7], [1.89, 5.83, 23.36], [-0.06, 3.87, 23.53], [-0.1, 4.45, 26.49], [1.97, 5.85, 26.03], [-1.94, 1.97, 7.03], [0.01, 7.81, 6.82], [0.02, 7.8, 9.6], [-1.92, 1.97, 9.73], [-1.95, 1.95, 12.45], [0.0, 7.78, 12.45], [0.0, 7.78, 15.2], [-1.95, 1.95, 15.2], [-1.95, 1.95, 17.95], [0.0, 7.78, 17.95], [0.0, 7.78, 20.7], [-1.95, 1.95, 20.7], [-2.0, 1.94, 23.53], [0.01, 7.79, 23.45], [-0.27, 8.52, 27.72], [-1.6, 2.26, 26.4], [-5.04, 3.17, 45.01], [0.08, 1.61, 44.74], [-4.3, 6.63, 44.74], [-1.89, 7.54, 44.74], [1.5, 8.67, 44.74], [-3.61, 8.42, 44.56], [3.13, 7.65, 44.56], [-1.55, 2.62, 44.56], [-2.59, 5.74, 44.56], [-3.37, 3.74, 44.71], [-2.82, 10.41, 44.71], [2.61, 5.74, 44.66], [-1.03, 4.53, 44.66], [-6.02, 6.14, 43.87], [-0.17, 8.02, 43.87], [3.3, 7.39, 42.66], [-1.72, 2.88, 42.66], [-2.57, 5.43, 42.66], [-3.63, 8.73, 42.66], [-2.66, 10.47, 42.66], [2.22, 5.61, 42.77], [-0.64, 4.66, 42.77], [-3.54, 3.69, 42.66], [1.22, 3.85, 42.73], [-5.47, 4.45, 42.74], [-0.73, 9.71, 42.74], [0.36, 6.42, 42.73], [-1.15, 1.25, 41.68], [-3.1, 7.08, 41.68], [-3.78, 3.61, 40.76], [-0.48, 4.71, 40.81], [2.07, 5.56, 40.81], [-2.42, 10.55, 40.76], [0.31, 6.59, 40.78], [-0.66, 9.5, 40.78], [-5.53, 4.66, 40.78], [1.28, 3.68, 40.78], [0.49, 1.79, 40.73], [1.09, 8.48, 40.73], [-1.45, 7.63, 40.73], [-4.75, 6.53, 40.73], [-2.13, 4.16, 39.79], [-4.07, 10.0, 39.79], [-0.61, 9.34, 38.84], [-5.59, 4.82, 38.84], [1.34, 3.51, 38.84], [0.25, 6.77, 38.84], [1.28, 8.54, 38.8], [-1.64, 7.57, 38.8], [-4.56, 6.6, 38.8], [0.31, 1.73, 38.8], [-2.67, 5.8, 38.77], [-1.58, 2.53, 38.77], [3.17, 7.74, 38.77], [-3.53, 8.37, 38.77], [-5.04, 3.19, 37.82], [0.79, 5.14, 37.82], [0.13, 1.68, 36.87], [-4.38, 6.65, 36.87], [-1.81, 7.51, 36.87], [1.45, 8.6, 36.87], [-3.58, 8.54, 36.83], [3.22, 7.57, 36.83], [-1.64, 2.7, 36.83], [-2.61, 5.62, 36.83], [-3.41, 3.74, 36.8], [-2.79, 10.43, 36.8], [2.42, 5.68, 36.8], [-0.84, 4.59, 36.8], [-6.02, 6.11, 35.84], [-0.18, 8.05, 35.84], [3.28, 7.4, 34.9], [-1.7, 2.88, 34.9], [-2.55, 5.45, 34.9], [-3.64, 8.71, 34.9], [-2.61, 10.49, 34.86], [2.25, 5.62, 34.86], [-0.67, 4.65, 34.86], [-3.58, 3.68, 34.86], [1.22, 3.85, 34.83], [-5.47, 4.48, 34.83], [-0.73, 9.69, 34.83], [0.36, 6.42, 34.83], [-1.15, 1.25, 33.87], [-3.1, 7.08, 33.87], [-3.76, 3.62, 32.93], [-0.49, 4.71, 32.93], [2.06, 5.56, 32.93], [-2.42, 10.55, 32.93], [0.3, 6.6, 32.89], [-0.67, 9.51, 32.89], [-5.52, 4.64, 32.89], [1.28, 3.68, 32.89], [0.5, 1.8, 32.89], [1.09, 8.49, 32.86], [-1.46, 7.62, 32.85], [-4.74, 6.52, 32.88], [-2.13, 4.17, 31.92], [-4.07, 10.0, 31.97], [-0.6, 9.34, 30.93], [-5.58, 4.83, 30.93], [1.33, 3.49, 30.95], [0.24, 6.77, 30.94], [1.26, 8.55, 30.92], [-1.63, 7.55, 30.91], [-4.52, 6.58, 30.96], [0.28, 1.75, 30.98], [-2.66, 5.78, 30.89], [-1.59, 2.54, 30.92], [3.16, 7.77, 31.02], [-3.52, 8.34, 31.01], [-5.03, 3.19, 29.85], [0.79, 5.14, 29.87], [0.11, 1.65, 29.02], [-4.38, 6.68, 28.99], [-1.97, 7.53, 29.0], [1.59, 8.6, 29.0], [-3.58, 8.67, 29.13], [3.21, 7.45, 29.13], [-1.67, 2.76, 28.98], [-2.53, 5.58, 28.94], [-3.36, 3.77, 28.85], [-2.86, 10.46, 28.97], [2.51, 5.67, 29.04], [-0.85, 4.54, 28.86], [-6.01, 6.06, 28.35]], "largest_force_eV_per_A": 0.021}, "notes_on_the_results": {"warnings": ["ZnGa₂O₄'s bare levels, and so the dipole, are those of its partly filled plane, and may be far from a real surface's. So may the line-up, where the crystals hardly bond.", "The joined cell has rearranged, moving an atom of Ag in AgCl by 1.7 Å, and another search could end elsewhere.", "The crystals have begun to react or mix, and the values include that. These atoms have lost at least half of their shortest bonds to their own crystal, and are bonded to the other: 1 Ag of AgCl (from Cl to O).", "The comparison with measurements was made on an earlier build than this pair's runs, and wasn't repeated on theirs."], "why_null": "Values of other_endings that aren't known to be sound are left out."}, "run_times": ["structure search with the learned potential PET-MAD and D3 (206 atoms): 634 s on 16 vCPUs (AMD EPYC).", "r²SCAN+rVV10 potentials and edges of a bulk crystal in our DFT code, 2 runs (2 to 14 atoms): 4 to 7 s each on 16 vCPUs (AMD EPYC, Intel Xeon).", "HSE06 band edges of a bulk crystal in our DFT code, 2 runs (2 to 14 atoms): 9 to 18 s each on 16 vCPUs (Intel Xeon).", "r²SCAN+rVV10 relaxation of a slab in our DFT code, 5 runs (80 to 206 atoms): 62 to 598 s each on 16 vCPUs (AMD EPYC, Intel Xeon).", "r²SCAN+rVV10 single point of a slab in our DFT code, 2 runs (206 atoms): 346 to 371 s each on 60 vCPUs (AMD EPYC, Intel Xeon).", "r²SCAN+rVV10 single point of a slab in our DFT code, 3 runs (80 to 126 atoms): 141 to 244 s each on 16 vCPUs (Intel Xeon).", "structure search with the learned potential PET-MAD and D3 (206 atoms): 769 s on 16 vCPUs (AMD EPYC).", "r²SCAN+rVV10 single point of a slab in our DFT code, 2 runs (206 atoms): 421 to 722 s each on 32 vCPUs (Intel Xeon).", "r²SCAN+rVV10 single point of a slab in our DFT code, 3 runs (80 to 126 atoms): 112 to 194 s each on 16 vCPUs (AMD EPYC, Intel Xeon).", "potentials and band edges of a bulk crystal in our DFT code, in r²SCAN+rVV10, 2 runs (2 to 14 atoms): 3 to 8 s each on 16 vCPUs (AMD EPYC, Intel Xeon).", "r²SCAN+rVV10 relaxation of a slab in our DFT code (206 atoms): 421 s on 32 vCPUs (Intel Xeon).", "r²SCAN+rVV10 relaxation of a slab in our DFT code (126 atoms): 175 s on 16 vCPUs (Intel Xeon).", "energies of bare slabs, with their faces cut and relaxed, in the learned potential PET-MAD with D3 (126 atoms): 143 s on 4 vCPUs (AMD EPYC).", "HSE06 band edges of AgCl, at listed points and over the zone, in our DFT code (2 atoms): 8 s on 16 vCPUs (AMD EPYC).", "HSE06 band edges of ZnGa₂O₄, at listed points and over the zone, in our DFT code (14 atoms): 19 s on 16 vCPUs (AMD EPYC)."]}